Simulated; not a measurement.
{"material": "Fm-3m SrO(100) on F-43m BeTe(100)", "family": "junctions of semiconductors and insulators", "design": {"substrate": "BeTe", "film": "SrO", "fit": 1}, "method": "One abrupt interface between two stoichiometric slabs in vacuum, at 0 K, with the film strained to the substrate. Indices are on the axes of each space group's standard setting. Each crystal was relaxed beforehand in r²SCAN+rVV10 in VASP. The learned potential PET-MAD ranked its faces and endings, and with D3 chose the arrangement, and but for magnetic metals and some other magnets set the film's thinning and inner displacements and each slab's far face, which DFT holds as they are. r²SCAN+rVV10 in our DFT code (PAW, 480 eV, dipole correction) relaxed up to 6 Å on each side of the interface, and the same atoms of each slab alone, for up to three pairs of endings. The values are those of the pair with the highest work of separation less the cost of its two cuts, which is the potential's less what the bare slabs gain in DFT. Band edges are those of the unstrained bulk crystals in HSE06, plus any spin–orbit shift from r²SCAN in VASP, lined up by the atoms' potentials in each slab's middle, and followed to the interface along any field there.", "check_against_measurements": {"summary": "The valence offsets were compared with published measurements on 103 pairs, whatever face was measured, and the conduction offsets on 40, many of them derived from measured gaps. They were 0.91 and 0.93 eV off (root mean square). Half of the valence offsets were within 0.38 eV, but 19 missed by over 1 eV, and the worst by 3.9 eV. Sorted afterwards, those with a face that is said to be made neutral by a partly filled plane, or with a warning of a field, did no better than predicting no change, and those with a gap of over 6 eV were about 1.2 eV off. The work and the dipole are unchecked. About a fifth of the library was added after this comparison: most of its magnets, ordered alloys and semimetals, every crystal of over 24 atoms, and those with Pr, Nd or a noble gas.", "properties": {"valence offset": {"bar": "missed, with a mean error in a change of 0.92 eV, against a bar of 0.35 and 1.76 for predicting no change", "least_change_taken_as_resolved": "0.95 eV"}, "conduction offset": {"bar": "missed, with a mean error in a change of 0.70 eV, against a bar of 0.35 and 1.42 for predicting no change", "least_change_taken_as_resolved": "0.95 eV"}}}, "known_limit": "Our DFT code often warns that a k-mesh, which is shifted off Γ, lacks the crystal's symmetry. For 107 bulk crystals with that warning, the HSE06 gaps were within 0.1 eV of VASP's. Its effect on the slabs is untested.", "warnings": ["Nothing tests how far the two crystals would react in time, or whether this interface could be grown. Other faces, endings or oxygen contents can give very different values."], "caution": "Some of these results are doubtful; see the notes after them.", "substrate": {"formula": "BeTe", "space_group": "F-43m", "lattice_lengths_A": [5.645, 5.645, 5.645], "face": "(100)", "cells_in_the_ending": 2, "outer_planes_before_relaxing": "Be, Te₂ at 1.4 Å, Be₂ at 2.8 Å", "on_the_relaxed_bare_face": "each element's outermost atom lies at a depth of 0.0 Å for Te and 0.5 Å for Be", "hse06_gap_eV": 2.38, "r2scan_rvv10_gap_without_spin_orbit_coupling_eV": 2.3, "spin_orbit_coupling_included": true, "bare_ionisation_energy_eV": 5.82, "bare_electron_affinity_eV": 3.43}, "film": {"formula": "SrO", "space_group": "Fm-3m", "lattice_lengths_A": [5.149, 5.149, 5.149], "face": "(100)", "cells_in_the_ending": 1, "outer_planes_before_relaxing": "SrO, SrO at 2.6 Å", "on_the_relaxed_bare_face": "each element's outermost atom lies at a depth of 0.0 Å for Sr and 0.1 Å for O", "note": "The lattice lengths are the unstrained crystal's, and the bare levels the strained film's.", "hse06_gap_eV": 4.77, "r2scan_rvv10_gap_without_spin_orbit_coupling_eV": 3.75, "spin_orbit_coupling_included": true, "bare_ionisation_energy_eV": 4.62, "bare_electron_affinity_eV": -0.16}, "fit": "5 cells of SrO(100) on 4 of BeTe(100), with [031] along [01-1], in 63.7 Å² and 126 atoms; the film is strained by −1.9% and −1.9% in the plane and +1.2% along its normal", "values": {"valence_offset_eV": -2.99, "conduction_offset_eV": -0.6, "work_of_separation_J_per_m2": 1.41, "shortest_distance_across_A": 1.51, "interface_dipole_eV": -4.19, "alignment": "staggered (type II), with the lower conduction edge in SrO and the higher valence edge in BeTe"}, "standard_errors": {}, "definitions": {"valence_offset_eV": "The film's valence edge less the substrate's.", "conduction_offset_eV": "The film's conduction edge less the substrate's.", "work_of_separation_J_per_m2": "The energy to part the interface into two relaxed slabs, with the film still strained.", "shortest_distance_across_A": "The shortest distance between an atom of the substrate and one of the film.", "interface_dipole_eV": "How far joining raises the film's levels against the substrate's, from where a common vacuum level puts them."}, "search": ["the learned potential PET-MAD, with D3's dispersion, relaxed 32 placings of 2 pairs of endings, and has a work of separation of 1.46 J/m² for this one", "BeTe(100) is made neutral by a partly filled outer plane, and ends, before relaxing and in 2 cells of its face, in Be, Te₂ at 1.4 Å, Be₂ at 2.8 Å", "SrO ends, before relaxing and in one cell of its face, in SrO, SrO at 2.6 Å"], "other_endings": ["in the same DFT with BeTe ending in Te, Be₂ at 1.4 Å, Te₂ at 2.8 Å, which ranks 1.24 J/m² behind: valence offset +0.86 eV, conduction offset +3.25 eV, dipole −0.92 eV and work of separation 0.24 J/m², with a bare ionisation energy of 6.40 eV for BeTe and O–Te nearest across (its joined cell's furthest atom, of Be, moved 0.62 Å)"], "bonding": "shortest distance across 1.51 Å (O–Be, the film's atom first); contacts within 1.17 times their covalent radii and 0.7 Å of both atoms' shortest: O–Be 3.1 per nm² at 1.51 Å, Sr–Te 9.4 per nm² at 3.20–3.57 Å", "structure": {"cell_A": [[0.0, 7.983, 0.0], [-7.983, 0.0, 0.0], [0.0, 0.0, 50.4]], "symbols": "Be Te Te Be Be Te Te Be Be Te Te Be Be Te Te Be Be Te Te Be Be Te Te Be Be Te Te Be Be Te Te Be Be Te Te Be Be Te Te Be Be Te Te Be Be Te Te Be Be Te Te Be Be Te Te Be Sr O Sr O Sr O Sr O Sr O Sr O Sr O Sr O Sr O Sr O Sr O Sr O Sr O Sr O Sr O Sr O Sr O Sr O Sr O Sr O Sr O Sr O Sr O Sr O Sr O Sr O Sr O Sr O Sr O Sr O Sr O Sr O Sr O Sr O Sr O", "substrate_atoms": 56, "positions_from_the_learned_potential_A": [[-1.92, 5.99, 7.58], [-1.99, 3.79, 7.34], [-5.99, 4.19, 7.34], [-3.99, 4.0, 8.8], [-7.98, 3.98, 8.81], [-0.01, 5.99, 10.25], [-7.97, 2.0, 10.26], [-2.0, 5.99, 11.66], [-2.0, 2.0, 11.66], [-2.0, 3.99, 13.07], [-5.99, 3.99, 13.07], [-7.98, 0.0, 14.48], [-7.98, 3.99, 14.48], [-7.98, 5.99, 15.89], [-0.0, 2.0, 15.89], [-2.0, 5.99, 17.3], [-2.0, 2.0, 17.3], [-2.0, 3.99, 18.72], [-5.99, 3.99, 18.72], [-7.98, 7.97, 20.12], [-7.97, 4.01, 20.13], [-7.95, 5.99, 21.56], [-7.96, 2.0, 21.48], [-5.99, 1.99, 22.94], [-2.0, 1.99, 22.82], [-2.15, 3.96, 24.24], [-6.08, 3.91, 24.47], [-0.27, 3.21, 25.49], [-5.91, 2.0, 7.58], [-5.98, 7.78, 7.34], [-1.99, 0.2, 7.34], [-7.98, 0.01, 8.8], [-3.99, 7.98, 8.81], [-4.01, 2.0, 10.25], [-3.98, 5.99, 10.26], [-5.99, 2.0, 11.66], [-5.99, 5.99, 11.66], [-5.99, 0.0, 13.07], [-2.0, 0.0, 13.07], [-3.99, 3.99, 14.48], [-3.99, 0.0, 14.48], [-3.99, 2.0, 15.89], [-3.99, 5.99, 15.89], [-5.99, 2.0, 17.3], [-5.99, 5.99, 17.3], [-5.99, 0.0, 18.72], [-2.0, 0.0, 18.72], [-4.0, 4.0, 20.12], [-4.01, 7.97, 20.12], [-4.02, 1.99, 21.48], [-4.03, 5.98, 21.56], [-2.0, 5.99, 22.9], [-5.99, 5.99, 23.07], [-5.9, 0.08, 24.47], [-1.84, 0.03, 24.24], [-3.72, 0.79, 25.49], [-2.79, 3.6, 43.06], [-0.39, 2.8, 42.98], [-0.39, 2.81, 40.48], [-2.79, 3.61, 40.47], [-2.79, 3.61, 37.87], [-0.39, 2.81, 37.87], [-0.39, 2.81, 35.26], [-2.79, 3.61, 35.26], [-2.79, 3.61, 32.66], [-0.39, 2.81, 32.66], [-0.38, 2.81, 30.08], [-2.75, 3.54, 29.98], [-2.87, 3.7, 27.35], [-0.36, 2.84, 26.94], [-7.58, 5.2, 43.06], [-5.18, 4.4, 42.98], [-5.18, 4.4, 40.48], [-7.58, 5.2, 40.47], [-7.58, 5.2, 37.87], [-5.18, 4.4, 37.87], [-5.18, 4.4, 35.26], [-7.58, 5.2, 35.26], [-7.58, 5.2, 32.66], [-5.18, 4.4, 32.66], [-5.19, 4.4, 30.09], [-7.6, 5.17, 30.04], [-7.53, 5.34, 27.39], [-5.19, 4.39, 27.73], [-1.19, 0.41, 43.06], [-6.78, 7.59, 42.98], [-6.78, 7.6, 40.48], [-1.19, 0.41, 40.47], [-1.19, 0.41, 37.87], [-6.78, 7.6, 37.87], [-6.78, 7.6, 35.26], [-1.19, 0.41, 35.26], [-1.19, 0.41, 32.66], [-6.78, 7.6, 32.66], [-6.78, 7.6, 30.09], [-1.23, 0.47, 29.98], [-1.11, 0.31, 27.34], [-6.78, 7.61, 27.73], [-5.98, 2.01, 43.06], [-3.59, 1.21, 42.98], [-3.59, 1.21, 40.48], [-5.98, 2.01, 40.47], [-5.98, 2.01, 37.87], [-3.59, 1.21, 37.87], [-3.59, 1.21, 35.26], [-5.98, 2.01, 35.26], [-5.98, 2.01, 32.66], [-3.59, 1.21, 32.66], [-3.6, 1.2, 30.08], [-5.98, 2.01, 30.02], [-5.98, 2.01, 27.32], [-3.62, 1.17, 26.93], [-4.39, 6.8, 43.06], [-1.99, 6.0, 42.98], [-1.99, 6.0, 40.48], [-4.39, 6.8, 40.47], [-4.39, 6.8, 37.87], [-1.99, 6.0, 37.87], [-1.99, 6.0, 35.26], [-4.39, 6.8, 35.26], [-4.39, 6.8, 32.66], [-1.99, 6.0, 32.66], [-1.99, 6.0, 30.04], [-4.37, 6.84, 30.03], [-4.43, 6.66, 27.4], [-1.99, 6.0, 27.63]], "relaxed_positions_A": [[-1.92, 5.99, 7.58], [-1.99, 3.79, 7.34], [-5.99, 4.19, 7.34], [-3.99, 4.0, 8.8], [-7.98, 3.98, 8.81], [-0.01, 5.99, 10.25], [-7.97, 2.0, 10.26], [-2.0, 5.99, 11.66], [-2.0, 2.0, 11.66], [-2.0, 3.99, 13.07], [-5.99, 3.99, 13.07], [-7.98, 0.0, 14.48], [-7.98, 3.99, 14.48], [-7.98, 5.99, 15.89], [0.0, 2.0, 15.89], [-2.0, 5.99, 17.3], [-2.0, 2.0, 17.3], [-2.0, 3.99, 18.72], [-5.99, 3.99, 18.72], [-7.98, 7.98, 20.12], [-7.97, 4.01, 20.13], [-7.95, 6.0, 21.56], [-7.96, 2.0, 21.5], [-5.99, 2.0, 22.94], [-2.0, 2.0, 22.84], [-2.15, 3.97, 24.27], [-6.08, 3.91, 24.48], [-0.27, 3.2, 25.52], [-5.91, 2.0, 7.58], [-5.98, 7.78, 7.34], [-1.99, 0.2, 7.34], [-7.98, 0.01, 8.8], [-3.99, 7.98, 8.81], [-4.01, 2.0, 10.25], [-3.98, 5.99, 10.26], [-5.99, 2.0, 11.66], [-5.99, 5.99, 11.66], [-5.99, 0.0, 13.07], [-2.0, 0.0, 13.07], [-3.99, 3.99, 14.48], [-3.99, 0.0, 14.48], [-3.99, 2.0, 15.89], [-3.99, 5.99, 15.89], [-5.99, 2.0, 17.3], [-5.99, 5.99, 17.3], [-5.99, 0.0, 18.72], [-2.0, 0.0, 18.72], [-4.0, 4.0, 20.12], [-4.01, 7.97, 20.13], [-4.01, 2.0, 21.5], [-4.02, 5.97, 21.56], [-2.0, 5.99, 22.9], [-5.99, 5.99, 23.06], [-5.89, 0.08, 24.48], [-1.84, 0.02, 24.27], [-3.72, 0.8, 25.52], [-2.79, 3.6, 43.09], [-0.4, 2.8, 43.01], [-0.4, 2.8, 40.5], [-2.79, 3.6, 40.5], [-2.79, 3.6, 37.9], [-0.4, 2.8, 37.9], [-0.4, 2.8, 35.29], [-2.79, 3.6, 35.29], [-2.79, 3.6, 32.68], [-0.4, 2.8, 32.68], [-0.38, 2.81, 30.09], [-2.75, 3.54, 30.02], [-2.86, 3.7, 27.38], [-0.37, 2.83, 26.98], [-7.58, 5.2, 43.09], [-5.19, 4.4, 43.01], [-5.19, 4.4, 40.5], [-7.58, 5.2, 40.5], [-7.58, 5.2, 37.9], [-5.19, 4.4, 37.9], [-5.19, 4.4, 35.29], [-7.58, 5.2, 35.29], [-7.58, 5.2, 32.68], [-5.19, 4.4, 32.68], [-5.19, 4.4, 30.12], [-7.6, 5.16, 30.08], [-7.53, 5.33, 27.42], [-5.19, 4.39, 27.77], [-1.2, 0.41, 43.09], [-6.78, 7.59, 43.01], [-6.78, 7.59, 40.5], [-1.2, 0.41, 40.5], [-1.19, 0.41, 37.9], [-6.78, 7.59, 37.9], [-6.78, 7.59, 35.29], [-1.19, 0.41, 35.29], [-1.19, 0.41, 32.68], [-6.78, 7.59, 32.68], [-6.78, 7.6, 30.12], [-1.23, 0.47, 30.02], [-1.13, 0.31, 27.38], [-6.78, 7.61, 27.77], [-5.99, 2.0, 43.09], [-3.59, 1.2, 43.01], [-3.59, 1.21, 40.5], [-5.99, 2.01, 40.5], [-5.98, 2.01, 37.9], [-3.59, 1.21, 37.9], [-3.59, 1.21, 35.29], [-5.98, 2.01, 35.29], [-5.98, 2.01, 32.68], [-3.59, 1.21, 32.68], [-3.6, 1.2, 30.1], [-5.98, 2.01, 30.06], [-5.98, 2.01, 27.34], [-3.62, 1.18, 26.98], [-4.39, 6.79, 43.09], [-1.99, 5.99, 43.01], [-1.99, 6.0, 40.5], [-4.39, 6.8, 40.5], [-4.39, 6.8, 37.9], [-1.99, 6.0, 37.9], [-1.99, 6.0, 35.29], [-4.39, 6.8, 35.29], [-4.39, 6.8, 32.68], [-1.99, 6.0, 32.68], [-1.99, 6.0, 30.08], [-4.37, 6.83, 30.08], [-4.44, 6.67, 27.43], [-1.99, 6.0, 27.68]], "largest_force_eV_per_A": 0.072}, "notes_on_the_results": {"warnings": ["BeTe's bare levels, and so the dipole, are those of its partly filled plane, and may be far from a real surface's. So may the line-up, where the crystals hardly bond.", "Alone, the slab of BeTe has rearranged, moving an atom of Be by 1.9 Å. Its bare levels are that slab's, and the work is measured against it."]}, "run_times": ["structure search with the learned potential PET-MAD and D3 (126 atoms): 236 s on 16 vCPUs (AMD EPYC).", "r²SCAN+rVV10 potentials and edges of a bulk crystal in our DFT code, 2 runs (2 atoms): 4 to 6 s each on 16 vCPUs (AMD EPYC, Intel Xeon).", "HSE06 band edges of a bulk crystal in our DFT code, 2 runs (2 atoms): 6 s each on 16 vCPUs (Intel Xeon).", "r²SCAN+rVV10 relaxation of a slab in our DFT code, 5 runs (56 to 126 atoms): 32 to 594 s each on 16 vCPUs (Intel Xeon).", "r²SCAN+rVV10 single point of a slab in our DFT code, 5 runs (56 to 126 atoms): 36 to 868 s each on 16 vCPUs (Intel Xeon)."]}